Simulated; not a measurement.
{"material": "Fm-3m SrO(100) on Fm-3m BaO(100)", "family": "junctions of semiconductors and insulators", "design": {"substrate": "BaO", "film": "SrO", "fit": 1}, "method": "One abrupt interface between two stoichiometric slabs in vacuum, at 0 K, with the film strained to the substrate. Indices are on the axes of each space group's standard setting. Each crystal was relaxed beforehand in r²SCAN+rVV10 in VASP. The learned potential PET-MAD ranked its faces and endings, and with D3 chose the arrangement, and but for magnetic metals and some other magnets set the film's thinning and inner displacements and each slab's far face, which DFT holds as they are. r²SCAN+rVV10 in our DFT code (PAW, 480 eV, dipole correction) relaxed up to 6 Å on each side of the interface, and the same atoms of each slab alone, for up to three pairs of endings. The values are those of the pair with the highest work of separation less the cost of its two cuts, which is the potential's less what the bare slabs gain in DFT. Band edges are those of the unstrained bulk crystals in HSE06, plus any spin–orbit shift from r²SCAN in VASP, lined up by the atoms' potentials in each slab's middle, and followed to the interface along any field there.", "check_against_measurements": {"summary": "The valence offsets were compared with published measurements on 103 pairs, whatever face was measured, and the conduction offsets on 40, many of them derived from measured gaps. They were 0.91 and 0.93 eV off (root mean square). Half of the valence offsets were within 0.38 eV, but 19 missed by over 1 eV, and the worst by 3.9 eV. Sorted afterwards, those with a face that is said to be made neutral by a partly filled plane, or with a warning of a field, did no better than predicting no change, and those with a gap of over 6 eV were about 1.2 eV off. The work and the dipole are unchecked. About a fifth of the library was added after this comparison: most of its magnets, ordered alloys and semimetals, every crystal of over 24 atoms, and those with Pr, Nd or a noble gas.", "properties": {"valence offset": {"bar": "missed, with a mean error in a change of 0.92 eV, against a bar of 0.35 and 1.76 for predicting no change", "least_change_taken_as_resolved": "0.95 eV"}, "conduction offset": {"bar": "missed, with a mean error in a change of 0.70 eV, against a bar of 0.35 and 1.42 for predicting no change", "least_change_taken_as_resolved": "0.95 eV"}}}, "known_limit": "Our DFT code often warns that a k-mesh, which is shifted off Γ, lacks the crystal's symmetry. For 107 bulk crystals with that warning, the HSE06 gaps were within 0.1 eV of VASP's. Its effect on the slabs is untested.", "warnings": ["Nothing tests how far the two crystals would react in time, or whether this interface could be grown. Other faces, endings or oxygen contents can give very different values."], "substrate": {"formula": "BaO", "space_group": "Fm-3m", "lattice_lengths_A": [5.516, 5.516, 5.516], "face": "(100)", "cells_in_the_ending": 1, "outer_planes_before_relaxing": "BaO, BaO at 2.8 Å", "on_the_relaxed_bare_face": "each element's outermost atom lies at a depth of 0.0 Å for Ba and 0.1 Å for O", "hse06_gap_eV": 3.23, "r2scan_rvv10_gap_without_spin_orbit_coupling_eV": 2.27, "spin_orbit_coupling_included": true, "bare_ionisation_energy_eV": 4.07, "bare_electron_affinity_eV": 0.84}, "film": {"formula": "SrO", "space_group": "Fm-3m", "lattice_lengths_A": [5.149, 5.149, 5.149], "face": "(100)", "cells_in_the_ending": 1, "outer_planes_before_relaxing": "SrO, SrO at 2.6 Å", "on_the_relaxed_bare_face": "each element's outermost atom lies at a depth of 0.0 Å for Sr and 0.1 Å for O", "note": "The lattice lengths are the unstrained crystal's, and the bare levels the strained film's.", "hse06_gap_eV": 4.77, "r2scan_rvv10_gap_without_spin_orbit_coupling_eV": 3.75, "spin_orbit_coupling_included": true, "bare_ionisation_energy_eV": 4.38, "bare_electron_affinity_eV": -0.4}, "fit": "5 cells of SrO(100) on 4 of BaO(100), with [031] along [011], in 60.9 Å² and 126 atoms; the film is strained by −4.2% and −4.2% in the plane and +2.4% along its normal", "values": {"valence_offset_eV": -0.16, "conduction_offset_eV": 1.39, "work_of_separation_J_per_m2": 0.42, "shortest_distance_across_A": 2.67, "interface_dipole_eV": 0.15, "alignment": "straddling (type I), with the lower conduction edge in BaO and the higher valence edge in BaO"}, "standard_errors": {}, "definitions": {"valence_offset_eV": "The film's valence edge less the substrate's.", "conduction_offset_eV": "The film's conduction edge less the substrate's.", "work_of_separation_J_per_m2": "The energy to part the interface into two relaxed slabs, with the film still strained.", "shortest_distance_across_A": "The shortest distance between an atom of the substrate and one of the film.", "interface_dipole_eV": "How far joining raises the film's levels against the substrate's, from where a common vacuum level puts them."}, "search": ["the learned potential PET-MAD, with D3's dispersion, relaxed 32 placings, and has a work of separation of 0.46 J/m² for this one", "BaO ends, before relaxing and in one cell of its face, in BaO, BaO at 2.8 Å", "SrO ends, before relaxing and in one cell of its face, in SrO, SrO at 2.6 Å"], "other_endings": [], "bonding": "shortest distance across 2.67 Å (Sr–O, the film's atom first); contacts within 1.17 times their covalent radii and 0.7 Å of both atoms' shortest: Sr–O 1.6 per nm² at 2.67 Å, O–Ba 3.3 per nm² at 3.08–3.19 Å, Sr–Ba 8.2 per nm² at 3.46–3.91 Å", "structure": {"cell_A": [[7.801, 0.0, 0.0], [0.0, 7.801, 0.0], [0.0, 0.0, 50.4]], "symbols": "Ba O Ba O Ba O Ba O Ba O Ba O Ba O Ba O Ba O Ba O Ba O Ba O Ba O Ba O Ba O Ba O Ba O Ba O Ba O Ba O Ba O Ba O Ba O Ba O Ba O Ba O Ba O Ba O Sr O Sr O Sr O Sr O Sr O Sr O Sr O Sr O Sr O Sr O Sr O Sr O Sr O Sr O Sr O Sr O Sr O Sr O Sr O Sr O Sr O Sr O Sr O Sr O Sr O Sr O Sr O Sr O Sr O Sr O Sr O Sr O Sr O Sr O Sr O", "substrate_atoms": 56, "positions_from_the_learned_potential_A": [[7.8, 3.9, 7.48], [1.95, 1.94, 7.61], [1.95, 1.95, 10.2], [7.79, 3.9, 10.15], [-0.0, 3.9, 12.98], [1.95, 1.95, 12.98], [1.95, 1.95, 15.74], [-0.0, 3.9, 15.74], [-0.0, 3.9, 18.5], [1.95, 1.95, 18.5], [1.95, 1.93, 21.3], [0.0, 3.87, 21.37], [0.14, 7.63, 24.02], [1.9, 1.94, 24.12], [7.8, 7.8, 7.48], [1.95, 5.84, 7.61], [1.95, 5.85, 10.2], [7.79, 0.0, 10.15], [0.0, -0.0, 12.98], [1.95, 5.85, 12.98], [1.95, 5.85, 15.74], [0.0, -0.0, 15.74], [0.0, -0.0, 18.5], [1.95, 5.85, 18.5], [1.97, 5.86, 21.26], [0.03, 7.8, 21.34], [7.66, 3.76, 23.98], [2.09, 5.96, 23.92], [3.9, 3.9, 7.48], [5.85, 1.94, 7.61], [5.85, 1.95, 10.2], [3.89, 3.9, 10.15], [3.9, 3.9, 12.98], [5.85, 1.95, 12.98], [5.85, 1.95, 15.74], [3.9, 3.9, 15.74], [3.9, 3.9, 18.5], [5.85, 1.95, 18.5], [5.85, 1.94, 21.26], [3.85, 3.9, 21.35], [4.04, 0.11, 24.03], [5.75, 2.1, 23.88], [3.9, 7.8, 7.48], [5.85, 5.84, 7.61], [5.85, 5.85, 10.2], [3.89, 0.0, 10.15], [3.9, -0.0, 12.98], [5.85, 5.85, 12.98], [5.85, 5.85, 15.74], [3.9, -0.0, 15.74], [3.9, -0.0, 18.5], [5.85, 5.85, 18.5], [5.85, 5.85, 21.27], [3.9, 0.03, 21.3], [3.79, 4.0, 23.97], [5.93, 5.92, 23.84], [3.26, 6.33, 42.92], [2.48, 3.99, 42.83], [2.48, 3.99, 40.3], [3.26, 6.33, 40.29], [3.26, 6.33, 37.66], [2.48, 3.99, 37.66], [2.48, 3.99, 35.02], [3.26, 6.33, 35.02], [3.26, 6.33, 32.39], [2.48, 3.99, 32.39], [2.48, 3.96, 29.73], [3.23, 6.32, 29.72], [3.2, 6.29, 27.09], [2.51, 3.97, 27.16], [4.82, 3.21, 42.92], [4.04, 0.87, 42.83], [4.04, 0.87, 40.3], [4.82, 3.21, 40.29], [4.82, 3.21, 37.66], [4.04, 0.87, 37.66], [4.04, 0.87, 35.02], [4.82, 3.21, 35.02], [4.82, 3.21, 32.39], [4.04, 0.87, 32.39], [4.0, 0.86, 29.72], [4.83, 3.18, 29.73], [4.89, 3.17, 27.17], [4.02, 0.82, 27.06], [0.14, 4.77, 42.92], [7.16, 2.43, 42.83], [7.16, 2.43, 40.3], [0.14, 4.77, 40.29], [0.14, 4.77, 37.66], [7.16, 2.43, 37.66], [7.16, 2.43, 35.02], [0.14, 4.77, 35.02], [0.14, 4.77, 32.39], [7.16, 2.43, 32.39], [7.2, 2.42, 29.75], [0.14, 4.79, 29.75], [0.13, 4.82, 27.26], [7.22, 2.46, 27.2], [1.7, 1.65, 42.92], [0.92, 7.11, 42.83], [0.92, 7.11, 40.3], [1.7, 1.65, 40.29], [1.7, 1.65, 37.66], [0.92, 7.11, 37.66], [0.92, 7.11, 35.02], [1.7, 1.65, 35.02], [1.7, 1.65, 32.39], [0.92, 7.11, 32.39], [0.92, 7.16, 29.73], [1.71, 1.66, 29.86], [1.72, 1.7, 26.75], [0.87, 7.17, 27.13], [6.38, 0.09, 42.92], [5.6, 5.55, 42.83], [5.6, 5.55, 40.3], [6.38, 0.09, 40.29], [6.38, 0.09, 37.66], [5.6, 5.55, 37.66], [5.6, 5.55, 35.02], [6.38, 0.09, 35.02], [6.38, 0.09, 32.39], [5.6, 5.55, 32.39], [5.57, 5.55, 29.79], [6.36, 0.1, 29.73], [6.34, 0.08, 27.21], [5.57, 5.53, 27.33]], "relaxed_positions_A": [[7.8, 3.9, 7.48], [1.95, 1.94, 7.61], [1.95, 1.95, 10.2], [7.79, 3.9, 10.15], [0.0, 3.9, 12.98], [1.95, 1.95, 12.98], [1.95, 1.95, 15.74], [0.0, 3.9, 15.74], [0.0, 3.9, 18.5], [1.95, 1.95, 18.5], [1.95, 1.93, 21.31], [0.0, 3.87, 21.36], [0.14, 7.62, 24.04], [1.89, 1.94, 24.1], [7.8, 7.8, 7.48], [1.95, 5.84, 7.61], [1.95, 5.85, 10.2], [7.79, 0.0, 10.15], [0.0, 0.0, 12.98], [1.95, 5.85, 12.98], [1.95, 5.85, 15.74], [0.0, 0.0, 15.74], [0.0, 0.0, 18.5], [1.95, 5.85, 18.5], [1.96, 5.86, 21.26], [0.03, 7.79, 21.32], [7.65, 3.76, 23.99], [2.1, 5.98, 23.89], [3.9, 3.9, 7.48], [5.85, 1.94, 7.61], [5.85, 1.95, 10.2], [3.89, 3.9, 10.15], [3.9, 3.9, 12.98], [5.85, 1.95, 12.98], [5.85, 1.95, 15.74], [3.9, 3.9, 15.74], [3.9, 3.9, 18.5], [5.85, 1.95, 18.5], [5.84, 1.93, 21.25], [3.85, 3.9, 21.33], [4.04, 0.11, 24.05], [5.74, 2.1, 23.85], [3.9, 7.8, 7.48], [5.85, 5.84, 7.61], [5.85, 5.85, 10.2], [3.89, 0.0, 10.15], [3.9, 0.0, 12.98], [5.85, 5.85, 12.98], [5.85, 5.85, 15.74], [3.9, 0.0, 15.74], [3.9, 0.0, 18.5], [5.85, 5.85, 18.5], [5.84, 5.85, 21.27], [3.9, 0.03, 21.29], [3.78, 4.0, 23.99], [5.92, 5.92, 23.83], [3.26, 6.33, 42.92], [2.48, 3.99, 42.82], [2.48, 3.99, 40.29], [3.26, 6.33, 40.28], [3.26, 6.33, 37.66], [2.48, 3.99, 37.66], [2.48, 3.99, 35.02], [3.26, 6.33, 35.02], [3.26, 6.33, 32.38], [2.48, 3.99, 32.38], [2.49, 3.97, 29.74], [3.23, 6.33, 29.71], [3.21, 6.29, 27.11], [2.52, 3.98, 27.16], [4.82, 3.21, 42.92], [4.04, 0.87, 42.82], [4.04, 0.87, 40.29], [4.82, 3.21, 40.28], [4.82, 3.21, 37.66], [4.04, 0.87, 37.66], [4.04, 0.87, 35.02], [4.82, 3.21, 35.02], [4.82, 3.21, 32.38], [4.04, 0.87, 32.38], [4.0, 0.87, 29.73], [4.84, 3.18, 29.72], [4.89, 3.17, 27.18], [4.03, 0.83, 27.05], [0.14, 4.77, 42.92], [7.16, 2.43, 42.82], [7.16, 2.43, 40.29], [0.14, 4.77, 40.28], [0.14, 4.77, 37.66], [7.16, 2.43, 37.66], [7.16, 2.43, 35.02], [0.14, 4.77, 35.02], [0.14, 4.77, 32.38], [7.16, 2.43, 32.38], [7.2, 2.43, 29.75], [0.15, 4.8, 29.73], [0.14, 4.82, 27.26], [7.22, 2.47, 27.19], [1.7, 1.65, 42.92], [0.92, 7.11, 42.82], [0.92, 7.11, 40.29], [1.7, 1.65, 40.28], [1.7, 1.65, 37.66], [0.92, 7.11, 37.66], [0.92, 7.11, 35.02], [1.7, 1.65, 35.02], [1.7, 1.65, 32.38], [0.92, 7.11, 32.38], [0.93, 7.16, 29.74], [1.71, 1.66, 29.84], [1.73, 1.71, 26.75], [0.87, 7.17, 27.11], [6.38, 0.09, 42.92], [5.6, 5.55, 42.82], [5.6, 5.55, 40.29], [6.38, 0.09, 40.28], [6.38, 0.09, 37.66], [5.6, 5.55, 37.66], [5.6, 5.55, 35.02], [6.38, 0.09, 35.02], [6.38, 0.09, 32.38], [5.6, 5.55, 32.38], [5.58, 5.55, 29.79], [6.36, 0.1, 29.71], [6.35, 0.09, 27.21], [5.58, 5.53, 27.32]], "largest_force_eV_per_A": 0.017}, "notes_on_the_results": {"warnings": ["In the slab of SrO, the elements' potentials have shifted from the bulk's by amounts that differ by 0.34 eV, and their mean places its edges."]}, "run_times": ["structure search with the learned potential PET-MAD and D3 (126 atoms): 111 s on 16 vCPUs (Intel Xeon).", "r²SCAN+rVV10 potentials and edges of a bulk crystal in our DFT code, 2 runs (2 atoms): 4 to 6 s each on 16 vCPUs (AMD EPYC, Intel Xeon).", "HSE06 band edges of a bulk crystal in our DFT code, 2 runs (2 atoms): 5 to 6 s each on 16 vCPUs (AMD EPYC, Intel Xeon).", "r²SCAN+rVV10 relaxation of a slab in our DFT code, 3 runs (56 to 126 atoms): 21 to 321 s each on 16 vCPUs (AMD EPYC).", "r²SCAN+rVV10 single point of a slab in our DFT code, 3 runs (56 to 126 atoms): 20 to 209 s each on 16 vCPUs (AMD EPYC, Intel Xeon)."]}